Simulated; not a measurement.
{"series": "Adsorption of the compounds MCl4 on hydroxylated α-Al₂O₃(0001), with 15.3 bridging OH per nm²", "what_changes": "the central atom M", "about": "These values are gathered from the members' own records, and the series may have further members that aren't given here. A pair of members is compared in the methods that have both. The methods disagree on it if two put it in opposite orders, each by more than any stated margin, and it's otherwise too close to tell if one is within that margin. Signs are counted likewise. A percentage is null where the mean size is within the margin. Agreement between methods doesn't show that they're right.", "quantities": [{"quantity": "adsorption energy, in eV", "methods_and_checks": ["Plane-wave PAW DFT, with one adsorbate in a periodic slab's cell. A learned potential proposed the poses, r²SCAN+rVV10 relaxed the best, and the other functionals took its lowest structure, which they relaxed again on metals and left as it was elsewhere, so another form may be lower in them. Each value is for the lowest structure found in which the adsorbate stays whole, counted from the clean slab and the free adsorbate, and is negative for binding. A member that reacted in every start, or in effect in its lowest structure, is missing. Reactions weren't searched for and no barrier was calculated, so a member with no remark on a lower product may be only metastable too. Members can also differ in their cell, as each one's coverage shows, and unlike surfaces in their slab's thickness and in how fully they're ended."], "members": [{"member": "CCl4", "note": "0.7 per nm²; hydrogen-bonded; its class is unchecked against measurements", "r²SCAN+rVV10": -0.43, "rev-vdW-DF2": -0.37, "RPBE-D3": -0.42, "HSE06-D3": -0.49, "ωB97M-V": -0.46}, {"member": "SiCl4", "note": "0.7 per nm²; hydrogen-bonded; its class is unchecked against measurements", "r²SCAN+rVV10": -0.45, "rev-vdW-DF2": -0.4, "RPBE-D3": -0.48, "HSE06-D3": -0.58, "ωB97M-V": -0.49}, {"member": "TiCl4", "note": "0.7 per nm²; Ti bonded to the surface's O at 2.11 Å, hydrogen-bonded; its class is unchecked against measurements", "r²SCAN+rVV10": -1.43, "rev-vdW-DF2": -1.22, "RPBE-D3": -1.16, "HSE06-D3": -1.68, "ωB97M-V": -1.47}, {"member": "VCl4", "note": "0.7 per nm²; V bonded to the surface's O at 1.67 Å, hydrogen-bonded, with 1 Al–O and 1 O–H bonds of the slab opened; its class is unchecked against measurements", "r²SCAN+rVV10": -1.78, "rev-vdW-DF2": -1.62, "RPBE-D3": -1.66, "HSE06-D3": -2.07, "ωB97M-V": -1.85}, {"member": "GeCl4", "note": "0.7 per nm²; hydrogen-bonded; its class is unchecked against measurements", "r²SCAN+rVV10": -0.49, "rev-vdW-DF2": -0.43, "RPBE-D3": -0.52, "HSE06-D3": -0.61, "ωB97M-V": -0.53}, {"member": "ZrCl4", "note": "0.7 per nm²; Zr bonded to the surface's O at 2.23 Å, hydrogen-bonded; its class is unchecked against measurements", "r²SCAN+rVV10": -2.69, "rev-vdW-DF2": -2.42, "RPBE-D3": -2.28, "HSE06-D3": -2.96, "ωB97M-V": -2.88}, {"member": "SnCl4", "note": "0.7 per nm²; Sn bonded to the surface's O at 2.19 Å, hydrogen-bonded; its class is unchecked against measurements", "r²SCAN+rVV10": -1.42, "rev-vdW-DF2": -1.21, "RPBE-D3": -1.01, "HSE06-D3": -1.51, "ωB97M-V": -1.34}, {"member": "HfCl4", "note": "0.7 per nm²; Hf bonded to the surface's O at 2.20 Å, hydrogen-bonded; its class is unchecked against measurements", "r²SCAN+rVV10": -2.66, "rev-vdW-DF2": -2.36, "RPBE-D3": -2.19, "HSE06-D3": -2.93, "ωB97M-V": -2.86}], "agreement": {"margin": 0.05, "all methods": {"on_each_member's_sign": {"agree": 8, "disagree": 0}, "on_each_pair's_order": {"agree": 24, "disagree": 0, "too_close_to_tell": 4}}, "rev-vdW-DF2 against r²SCAN+rVV10": {"on_each_member's_sign": {"agree": 8, "disagree": 0}, "on_each_pair's_order": {"agree": 24, "disagree": 0, "too_close_to_tell": 4}, "mean_difference": 0.165, "mean_absolute_difference_as_percent_of_the_mean_size": 11.6, "mean_absolute_difference_in_changes_between_members_as_percent_of_their_mean_size": 10.7}, "RPBE-D3 against r²SCAN+rVV10": {"on_each_member's_sign": {"agree": 8, "disagree": 0}, "on_each_pair's_order": {"agree": 24, "disagree": 0, "too_close_to_tell": 4}, "mean_difference": 0.204, "mean_absolute_difference_as_percent_of_the_mean_size": 15.4, "mean_absolute_difference_in_changes_between_members_as_percent_of_their_mean_size": 22.9}, "HSE06-D3 against r²SCAN+rVV10": {"on_each_member's_sign": {"agree": 8, "disagree": 0}, "on_each_pair's_order": {"agree": 24, "disagree": 0, "too_close_to_tell": 4}, "mean_difference": -0.185, "mean_absolute_difference_as_percent_of_the_mean_size": 13.0, "mean_absolute_difference_in_changes_between_members_as_percent_of_their_mean_size": 10.0}, "ωB97M-V against r²SCAN+rVV10": {"on_each_member's_sign": {"agree": 8, "disagree": 0}, "on_each_pair's_order": {"agree": 24, "disagree": 0, "too_close_to_tell": 4}, "mean_difference": -0.0663, "mean_absolute_difference_as_percent_of_the_mean_size": 6.1, "mean_absolute_difference_in_changes_between_members_as_percent_of_their_mean_size": 9.3}}}]}